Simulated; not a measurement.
{"subject": "The ideal tensile strength of the Σ3 (111)[1-10] symmetric tilt boundary of W (bcc), with P as an interstitial", "series": ["Tensile strength of the Σ3 (111)[1-10] symmetric tilt boundary of W (bcc) with guests, at 5.7 atoms per nm²", "Tensile strength of grain boundaries of W (bcc) with P"], "method": "Plane-wave PAW DFT in VASP 6.6.1 (our patched build, which its runs name), at 0 K, without vibrations or spin–orbit coupling. A periodic bicrystal is stretched along its boundaries' normal, with its width held at the bulk's and no shear strain, and its atoms are relaxed at each step. The strength is the highest normal stress on that path. r²SCAN, PBEsol and RPBE each have a path of their own, on their own lattice and with their own random shaking. The cell is too small for a crack or a dislocation to start locally, so this is an ideal strength, far above a real one. The cell has 30 sites, is 4.5 Å across at its narrowest, and has two equivalent boundaries about 14 Å apart. Their starting form was proposed by a search on potentials, relaxed by DFT in our DFT code, and scaled to VASP's lattice. Strains count from that clean cell's height. Each boundary has one P atom for every 0.17 nm², started at the site that was lowest for it in a wider cell, though another may be lower at this coverage. Whether so much would gather there isn't tested. A large guest's path starts compressed, and that of a small one on a site may start stretched. The clean boundary is pulled in the same cell, which may be wider than its smallest repeat, and so weaker. The steps are of 3% strain, until the stress has fallen by a fifth, or for three steps after its highest. A bicrystal goes on past such a fall while it has slid more than it has opened, and for up to six steps after its highest while its stress is rising again. Two more, of 1.5% and 0.75%, then start from the highest point so far, and from any earlier peak that it fell a fifth from. Each step's start is shaken by 0.02 Å, and relaxed without symmetry, by an optimiser of ours, to 0.008 eV/Å, or until its stress is 30% under the highest. So a stress that is marked as not fully relaxed shows only where we stopped, and might have fallen to nothing. No test for saddles follows, and the highest point usually lies slightly past an instability. The datasets are P and W_sv, the cutoff is 450 eV, and the Gaussian smearing is 0.15 eV. The bicrystal's mesh is 7×7×1. Stresses are corrected for the basis's own (Pulay) stress, which was found from the bulk's energies, and is +0.1 GPa in r²SCAN. The k-points that are listed for the lattice's runs are counted before the crystal's symmetry reduced them. The paths have no spin. r²SCAN's highest point is also solved from a start with parallel moments on its transition metals, though a rough first run in PBEsol can remove weak ones.", "known_errors": "In our tests, other shaking and a finer k-mesh changed 15 strengths of six boundaries by a median 2%, but one by over 10% (Cu with Bi), and moved Cu's stresses before the peak by up to 9% of its strength, and Al's by about 5%. Merely rerunning an Ir boundary that rearranges changed its strength by up to 12%. Doubling the cell's narrow side lowered the strength of Mo's Σ5 (310) by 11%, and made the Σ3 (111) of Mo and W give way sooner too, but didn't change that of NiAl's Σ5 (310). A second code, our DFT code, with the unstretched cell's height and shear relaxed, gave seven r²SCAN strengths from 5% lower to 0.5% higher. ", "lab_check": "This sort passed its lab check, of the sign of a guest's effect in metals, but with no margin. By the median of two or three boundaries, r²SCAN had the right sign for 36 of 37 pairs of guest and metal that mechanical tests find embrittled, and for 4 of 6 that they find strengthened. Three of those six changes are within 2% of zero, and it wrongly has Th weaken Ir by about 30%. Two more pairs had too few values. Most of the measurements are loose, and the strengths' sizes are unchecked.", "doubts": ["Some of these results are doubtful; see the notes after them."], "the_clean_boundary": {"strain_percent_and_stress_GPa": {"r²SCAN": [[0.0, -0.4], [3.0, 10.9], [6.0, 20.7], [9.0, 28.8], [12.0, 34.5], [15.0, 38.9], [18.0, 42.6], [21.0, 45.3], [22.5, 46.2], [23.25, 46.6], [24.0, 29.9, "not fully relaxed"]], "PBEsol": [[0.0, 0.5], [3.0, 11.7], [6.0, 21.3], [9.0, 29.3], [12.0, 35.2], [15.0, 39.6], [18.0, 43.3], [21.0, 45.9], [22.5, 46.8], [23.25, 47.1], [24.0, 31.2, "not fully relaxed"]], "RPBE": [[0.0, -0.2], [3.0, 10.2], [6.0, 19.1], [9.0, 26.4], [12.0, 31.7], [15.0, 35.6], [18.0, 38.9], [21.0, 41.2], [22.5, 41.9], [23.25, 28.1, "not fully relaxed"], [24.0, 27.9, "not fully relaxed"]]}, "strength_GPa": {"r²SCAN": 46.6, "PBEsol": 47.1, "RPBE": 41.9}, "r²SCAN_at_the_highest_stress": {"mean_sideways_stress_GPa": 30.1, "shear_stress_on_the_plane_GPa": 0.0}, "r²SCAN_structures": {"most_stretched_bond": {"atoms": "W–W", "length_A": {"at_0_percent": 2.9, "at_the_highest_stress": 3.84}, "its_nearer_atom_from_a_boundary_A": 0.0}, "roomiest_hole": {"at_0_percent": {"radius_to_the_nearest_nucleus_A": 2.2, "that_atom's_first_distance_from_a_boundary_A": 2}, "at_the_highest_stress": {"radius_to_the_nearest_nucleus_A": 2.6, "that_atom's_first_distance_from_a_boundary_A": 0}, "at_24_percent_not_fully_relaxed": {"radius_to_the_nearest_nucleus_A": 3.5, "that_atom's_first_distance_from_a_boundary_A": 2}}, "largest_sideways_slip_between_neighbours_A": {"at_the_highest_stress": 0.0, "at_24_percent_not_fully_relaxed": 0.4}}}, "the_boundary_with_P": {"strain_percent_and_stress_GPa": {"r²SCAN": [[0.0, -15.5], [3.0, -2.5], [6.0, 7.7], [9.0, 16.3], [12.0, 22.5], [12.75, 22.6], [13.5, 14.3, "not fully relaxed"], [15.0, 13.4, "not fully relaxed"], [18.0, 24.8], [21.0, 29.4], [24.0, 30.7], [24.75, 20.9, "not fully relaxed"], [25.5, 19.2, "not fully relaxed"], [27.0, 20.0, "not fully relaxed"]], "PBEsol": [[0.0, -17.6], [3.0, -2.1], [6.0, 7.6], [9.0, 16.5], [12.0, 23.3], [13.5, 25.6], [14.25, 26.2], [15.0, 20.6], [18.0, 15.9, "not fully relaxed"]], "RPBE": [[0.0, -14.9], [3.0, -1.6], [6.0, 8.2], [9.0, 15.9], [12.0, 21.9], [15.0, 23.3], [15.75, 15.5, "not fully relaxed"], [16.5, 16.3, "not fully relaxed"], [18.0, 15.3, "not fully relaxed"]]}, "last_stress_before_it_first_gave_way_GPa": {"r²SCAN": 22.6}, "strength_GPa": {"r²SCAN": 30.7}, "r²SCAN_at_the_highest_stress": {"mean_sideways_stress_GPa": 17.3, "shear_stress_on_the_plane_GPa": 0.0}, "r²SCAN_structures": {"most_stretched_bond": {"atoms": "W–W", "length_A": {"at_0_percent": 2.74, "at_the_highest_stress": 6.01}, "its_nearer_atom_from_a_boundary_A": 0.4}, "roomiest_hole": {"at_0_percent": {"radius_to_the_nearest_nucleus_A": 2.2, "that_atom's_first_distance_from_a_boundary_A": 0}, "at_the_highest_stress": {"radius_to_the_nearest_nucleus_A": 2.6, "that_atom's_first_distance_from_a_boundary_A": 0}, "at_27_percent_not_fully_relaxed": {"radius_to_the_nearest_nucleus_A": 2.8, "that_atom's_first_distance_from_a_boundary_A": 1}}, "largest_sideways_slip_between_neighbours_A": {"at_the_highest_stress": 2.3, "at_27_percent_not_fully_relaxed": 2.4}}}, "result": {"strength_GPa": {"r²SCAN": 30.7}, "change_from_the_clean_boundary_percent": {"r²SCAN": -34.1, "PBEsol": -44.5, "RPBE": -44.3}}, "structure": {"about": "The bicrystal at its highest stress, relaxed in r²SCAN, in Cartesian Å. Its boundaries began near 0.5 and 0.0 of its height.", "cell": [[4.487, 0.0, 0.0], [2.244, 3.886, 0.0], [0.0, 0.0, 34.964]], "atoms": ["W 1.16 3.25 1.45", "W 3.39 1.95 2.29", "W 1.14 0.65 3.31", "W -1.10 -0.64 4.23", "W 3.39 1.95 5.28", "W 1.14 0.65 6.25", "W -1.10 -0.65 7.25", "W 3.39 1.95 8.24", "W 1.14 0.65 9.24", "W -1.10 -0.65 10.23", "W 3.39 1.94 11.20", "W 1.14 0.65 12.25", "W -1.10 -0.64 13.17", "W 3.39 1.95 14.19", "W 1.16 0.64 15.05", "W 5.65 0.65 18.83", "W 3.39 1.95 19.68", "W 5.63 3.24 20.70", "W 1.14 0.65 21.62", "W 3.39 1.95 22.67", "W 5.63 3.24 23.64", "W 1.15 0.65 24.64", "W 3.39 1.95 25.63", "W 5.63 3.24 26.62", "W 1.14 0.65 27.62", "W 3.39 1.95 28.59", "W 5.63 3.24 29.64", "W 1.14 0.65 30.56", "W 3.39 1.95 31.58", "W 5.65 3.25 32.42", "P 3.15 2.08 16.94", "P 3.11 1.80 34.42"]}, "notes_on_the_results": {"doubts": ["In r²SCAN, the boundary with P has a step that didn't converge, so its highest stress is less sure.", "In r²SCAN, the boundary with P had parted by its highest stress, with no bond left between the grains' own atoms, so that stress is what the guest's own bonds bear across the gap, and not what the intact boundary bore.", "In PBEsol and RPBE, the boundary with P left its starting form before its highest stress, as neighbours slid by over 1 Å, so that is a rearranged structure's."]}, "run_times": ["r²SCAN stresses of the perfect crystal, for its lattice, in VASP (1 atoms): 92 s on 16 vCPUs (Intel Xeon).", "PBEsol stresses of the perfect crystal, for its lattice, in VASP (1 atoms): 43 s on 16 vCPUs (AMD EPYC).", "RPBE stresses of the perfect crystal, for its lattice, in VASP (1 atoms): 62 s on 16 vCPUs (AMD EPYC).", "r²SCAN relaxation in VASP, 25 runs (30 to 32 atoms): 709 to 5,323 s each on 32 vCPUs (AMD EPYC, Intel Xeon).", "r²SCAN single point from other starting moments in VASP, 2 runs (30 to 32 atoms): 1,146 to 1,754 s each on 32 vCPUs (AMD EPYC).", "PBEsol relaxation in VASP, 20 runs (30 to 32 atoms): 322 to 2,793 s each on 32 vCPUs (AMD EPYC, Intel Xeon).", "RPBE relaxation in VASP, 20 runs (30 to 32 atoms): 338 to 3,709 s each on 32 vCPUs (AMD EPYC, Intel Xeon)."]}